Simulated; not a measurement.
{"material": "Pnma Cr₃C₂(001) on P31c Si₃N₄(10-10)", "family": "metals on semiconductors and insulators", "design": {"substrate": "Si3N4 P31c", "film": "Cr3C2", "fit": 1}, "method": "One abrupt interface between two stoichiometric slabs in vacuum, at 0 K, with the film strained to the substrate. Indices are on the axes of each space group's standard setting. Each crystal was relaxed beforehand in r²SCAN+rVV10 in VASP. The learned potential PET-MAD ranked its faces and endings, and with D3 chose the arrangement, and but for magnetic metals and some other magnets set the film's thinning and inner displacements and each slab's far face, which DFT holds as they are. r²SCAN+rVV10 in our DFT code (PAW, 480 eV, dipole correction) relaxed up to 6 Å on each side of the interface, and the same atoms of each slab alone, for up to three pairs of endings. The values are those of the pair with the highest work of separation less the cost of its two cuts, which is the potential's less what the bare slabs gain in DFT. Band edges are those of the unstrained bulk crystals in HSE06, plus any spin–orbit shift from r²SCAN in VASP, lined up by the atoms' potentials in each slab's middle, and followed to the interface along any field there.", "check_against_measurements": {"summary": "The barriers were compared with published measurements on 249 pairs, whatever face was measured and with a pair's two barriers related by its measured gap, and were 0.45 eV off for electrons and 0.53 for holes (root mean square), with the largest misses on wide gaps. Their differences between two substrates under one metal beat predicting none, though for electrons only narrowly without the gaps of over 5 eV, but those between two metals on one substrate didn't: they were 0.44 eV off against 0.38, though 70% of those measured at 0.2 eV or more had the right sign. The works were compared with those of 62 pairs, mostly from liquid drops on ceramics or glass and then raised by 28% (the median by which the solid metals' calculated surface energies exceed their liquids' measured surface tensions), and were 0.76 J/m² too high on average, most of all on nitrides, SiC and diamond, and their differences were worse than predicting none (1.04 against 0.54 J/m²). The dipole is unchecked. Where two metals' barriers were calculated to differ by 0.65 eV or more, the measured difference was typically a third of that, so a ranking of metals is the calculation's, and may not hold in real contacts. The 25 electron barriers that were calculated at 0.6 eV or less, with 1.5 eV or more for holes, were 0.5 eV too low on average. About a fifth of the library was added after this comparison: most of its magnets, ordered alloys and semimetals, every crystal of over 24 atoms, and those with Pr, Nd or a noble gas. Eleven electron barriers with those metals, seven of them Cr's, were then 0.77 eV off, or 0.43 without Cr on BN, which was 2.2 eV too low. Three more were stopped unfinished.", "properties": {"electron barrier": {"bar": "missed, with an error in a change of substrate of 0.63 eV, against a bar of 0.40 and 1.31 for predicting no change", "least_change_taken_as_resolved": "0.65 eV"}, "hole barrier": {"bar": "missed, with an error in a change of substrate of 0.80 eV, against a bar of 0.40 and 1.71 for predicting no change", "least_change_taken_as_resolved": "0.8 eV"}}, "failed": {"a barrier's change between two metals on one substrate": "an error of 0.44 eV, against a bar of 0.40 and 0.38 for predicting no change", "work of separation": "an error in a change of 1.04 J/m², against a bar of 0.45 and 0.54 for predicting no change"}}, "known_limit": "Against measurements of liquid metals on crystals with a gap, this method's works of separation did worse than predicting no change. They are those of ideal, clean faces, and can be many times the measured ones, above all on diamond, SiC and nitrides.", "warnings": ["Cr₃C₂ is taken to have no magnetic order, and so has no spin here, whether or not r²SCAN would give it a moment.", "Only those faces of Si₃N₄ that have small cells were tried, so it may have one of lower energy.", "Nothing tests how far the two crystals would react in time, or whether this interface could be grown. Other faces, endings or oxygen contents can give very different values."], "caution": "Some of these results are doubtful; see the notes after them.", "substrate": {"formula": "Si3N4", "space_group": "P31c", "lattice_lengths_A": [7.744, 7.744, 5.614], "face": "(10-10)", "cells_in_the_ending": 1, "outer_planes_before_relaxing": "N₂, Si₂N at 0.5 Å, Si at 1.1 Å, Si at 1.7 Å (the cut goes through a plane of N₄, and leaves it partly filled, with N₂)", "on_the_relaxed_bare_face": "each element's outermost atom lies at a depth of 0.0 Å for N and 0.7 Å for Si", "hse06_gap_eV": 6.14, "r2scan_rvv10_gap_without_spin_orbit_coupling_eV": 5.31, "spin_orbit_coupling_included": false, "bare_ionisation_energy_eV": 8.44, "bare_electron_affinity_eV": 2.29}, "film": {"formula": "Cr3C2", "space_group": "Pnma", "lattice_lengths_A": [5.432, 2.79, 11.383], "face": "(001)", "cells_in_the_ending": 1, "outer_planes_before_relaxing": "Cr, CrC at 0.4 Å, CrC at 1.8 Å, Cr at 2.2 Å", "on_the_relaxed_bare_face": "each element's outermost atom lies at a depth of 0.0 Å for Cr and 0.5 Å for C", "note": "The lattice lengths are the unstrained crystal's, and the bare levels the strained film's.", "bare_work_function_eV": 4.86}, "fit": "6 cells of Cr₃C₂(001) on 2 of Si₃N₄(10-10), with [010] along [0001], in 86.9 Å² and 288 atoms; the film is strained by +0.6% and −5.0% in the plane and +2.3% along its normal", "values": {"electron_barrier_eV": 3.91, "hole_barrier_eV": 2.23, "work_of_separation_J_per_m2": 3.17, "shortest_distance_across_A": 1.83, "interface_dipole_eV": -1.35}, "standard_errors": {}, "definitions": {"electron_barrier_eV": "The substrate's conduction edge less the Fermi level.", "hole_barrier_eV": "The Fermi level less the substrate's valence edge.", "work_of_separation_J_per_m2": "The energy to part the interface into two relaxed slabs, with the film still strained.", "shortest_distance_across_A": "The shortest distance between an atom of the substrate and one of the film.", "interface_dipole_eV": "How far joining raises the film's levels against the substrate's, from where a common vacuum level puts them."}, "search": ["the learned potential PET-MAD, with D3's dispersion, relaxed 64 placings of 4 pairs of endings, and has a work of separation of 3.06 J/m² for this one", "Si₃N₄ ends, before relaxing and in one cell of its face, in N₂, Si₂N at 0.5 Å, Si at 1.1 Å, Si at 1.7 Å (the cut goes through a plane of N₄, and leaves it partly filled, with N₂)", "Cr₃C₂ ends, before relaxing and in one cell of its face, in Cr, CrC at 0.4 Å, CrC at 1.8 Å, Cr at 2.2 Å"], "other_endings": ["in the same DFT with Si₃N₄ ending in Si, SiN at 0.7 Å, N₄ at 1.2 Å, Si at 1.7 Å (the cut goes through a plane of Si₂, and leaves it partly filled, with Si), which ranks 0.37 J/m² behind: electron barrier 3.43 eV, hole barrier 2.72 eV, dipole +0.91 eV and work of separation 2.58 J/m², with a bare ionisation energy of 6.66 eV for Si₃N₄ and C–Si nearest across (its joined cell's furthest atom, of Si, moved 0.89 Å; less sure, for states deep in a bare slab's gap)", "in the same DFT with Si₃N₄ ending in Si, SiN at 0.7 Å, N₄ at 1.2 Å, Si at 1.7 Å (the cut goes through a plane of Si₂, and leaves it partly filled, with Si) and Cr₃C₂ ending in CrC, CrC at 0.9 Å, Cr at 2.3 Å, CrC at 2.7 Å, which ranks 1.09 J/m² behind: electron barrier 4.27 eV, hole barrier 1.87 eV, dipole −0.28 eV and work of separation 1.87 J/m², with a bare ionisation energy of 6.66 eV for Si₃N₄, a bare work function of 4.51 eV for Cr₃C₂ and Cr–N nearest across (its joined cell's furthest atom, of Si, moved 0.88 Å; less sure, for states deep in a bare slab's gap)"], "bonding": "shortest distance across 1.83 Å (Cr–N, the film's atom first); contacts within 1.17 times their covalent radii and 0.7 Å of both atoms' shortest: Cr–N 12.7 per nm² at 1.83–2.37 Å, Cr–Si 8.1 per nm² at 2.32–2.83 Å", "structure": {"cell_A": [[5.614, 0.0, 0.0], [0.0, 15.488, 0.0], [0.0, 0.0, 44.8]], "symbols": "N N N Si Si Si Si N N N N N Si Si Si Si N N N N N Si Si Si Si N N N N N N Si Si Si Si N N N N N Si Si Si Si N N N N N Si Si Si Si N N N N N N Si Si Si Si N N N N N Si Si Si Si N N N N N Si Si Si Si N N N N N N Si Si Si Si N N N N N Si Si Si Si N N N N N Si Si Si Si N N N N N N Si Si Si Si N N N N N Si Si Si Si N N N N N Si Si Si Si N N N N N N Si Si Si Si N N N N N Si Si Si Si N N N N N Si Si Si Si N N N C Cr Cr C Cr Cr C C Cr Cr C Cr Cr C Cr Cr C C Cr Cr C Cr Cr C Cr Cr C C Cr Cr C Cr Cr C Cr Cr C C Cr Cr C Cr Cr C Cr Cr C C Cr Cr C Cr Cr C Cr Cr C C Cr Cr C Cr Cr C Cr Cr C C Cr Cr C Cr Cr C Cr Cr C C Cr Cr C Cr Cr C Cr Cr C C Cr Cr C Cr Cr C Cr Cr C C Cr Cr C Cr Cr C Cr Cr C C Cr Cr C Cr Cr C Cr Cr C C Cr Cr", "substrate_atoms": 168, "positions_from_the_learned_potential_A": [[2.78, 3.97, 7.14], [0.84, 6.24, 6.55], [1.52, 1.29, 6.74], [0.68, 0.01, 7.25], [1.84, 5.33, 7.44], [1.75, 2.57, 7.75], [4.16, 3.57, 8.4], [0.14, 2.8, 8.64], [3.02, 2.41, 8.94], [5.45, 0.0, 8.79], [1.54, 5.55, 9.11], [4.27, 5.07, 9.31], [5.6, 6.18, 9.57], [5.58, 1.43, 9.83], [2.8, 5.23, 10.23], [2.79, 2.24, 10.59], [1.44, 1.18, 10.81], [4.35, 1.65, 11.09], [2.49, 3.85, 11.2], [0.18, 6.54, 11.25], [2.99, 6.52, 11.35], [1.59, 7.45, 11.71], [4.45, 6.43, 12.29], [4.45, 1.63, 12.84], [2.81, 4.09, 12.87], [4.34, 4.9, 13.11], [3.02, 2.45, 13.39], [1.64, 7.74, 13.42], [4.45, 7.74, 13.42], [0.22, 2.45, 13.44], [1.53, 4.9, 13.72], [5.61, 4.09, 13.97], [1.64, 1.63, 13.99], [1.64, 6.43, 14.54], [4.45, 7.43, 15.12], [0.22, 6.5, 15.53], [3.02, 6.54, 15.55], [5.3, 3.87, 15.65], [1.53, 1.69, 15.73], [4.34, 1.16, 16.03], [5.61, 2.3, 16.3], [5.61, 5.22, 16.69], [2.81, 1.35, 16.85], [2.81, 6.17, 17.24], [1.53, 5.03, 17.51], [4.34, 5.56, 17.81], [2.49, 7.74, 17.89], [0.22, 2.66, 17.99], [3.02, 2.63, 18.01], [1.64, 3.56, 18.42], [4.45, 2.56, 19.0], [4.45, 5.5, 19.54], [2.81, 0.22, 19.57], [4.34, 1.03, 19.82], [3.02, 6.32, 20.1], [1.64, 3.87, 20.12], [4.45, 3.87, 20.12], [0.22, 6.32, 20.14], [1.53, 1.03, 20.43], [5.61, 0.22, 20.67], [1.64, 5.5, 20.7], [1.65, 2.56, 21.23], [4.45, 3.56, 21.82], [0.23, 2.64, 22.23], [3.03, 2.66, 22.25], [5.28, 0.02, 22.37], [1.53, 5.56, 22.41], [4.33, 5.03, 22.74], [0.01, 6.17, 22.99], [0.03, 1.37, 23.4], [2.79, 5.24, 23.55], [2.79, 2.33, 23.93], [1.56, 1.13, 24.21], [4.4, 1.86, 24.51], [2.39, 3.89, 24.57], [0.24, 6.51, 24.67], [3.02, 6.56, 24.66], [1.62, 7.38, 25.28], [4.44, 6.43, 25.62], [4.33, 1.7, 26.23], [2.63, 4.12, 26.27], [4.26, 4.9, 26.41], [2.82, 2.42, 26.76], [4.01, 0.04, 26.58], [2.78, 11.72, 7.14], [0.84, 13.99, 6.55], [1.52, 9.03, 6.74], [0.68, 7.75, 7.25], [1.84, 13.07, 7.44], [1.75, 10.31, 7.75], [4.16, 11.32, 8.4], [0.14, 10.54, 8.64], [3.02, 10.15, 8.94], [5.45, 7.74, 8.79], [1.54, 13.3, 9.11], [4.27, 12.81, 9.31], [5.6, 13.92, 9.57], [5.58, 9.18, 9.83], [2.8, 12.98, 10.23], [2.79, 9.98, 10.59], [1.44, 8.93, 10.81], [4.35, 9.4, 11.09], [2.49, 11.59, 11.2], [0.18, 14.29, 11.25], [2.99, 14.26, 11.35], [1.59, 15.2, 11.71], [4.45, 14.17, 12.29], [4.45, 9.37, 12.84], [2.81, 11.84, 12.87], [4.34, 12.64, 13.11], [3.02, 10.2, 13.39], [1.64, 15.49, 13.42], [4.45, 15.49, 13.42], [0.22, 10.2, 13.44], [1.53, 12.64, 13.72], [5.61, 11.84, 13.97], [1.64, 9.37, 13.99], [1.64, 14.17, 14.54], [4.45, 15.17, 15.12], [0.22, 14.24, 15.53], [3.02, 14.28, 15.55], [5.3, 11.62, 15.65], [1.53, 9.43, 15.73], [4.34, 8.9, 16.03], [5.61, 10.05, 16.3], [5.61, 12.97, 16.69], [2.81, 9.09, 16.85], [2.81, 13.92, 17.24], [1.53, 12.77, 17.51], [4.34, 13.3, 17.81], [2.49, 15.49, 17.89], [0.22, 10.41, 17.99], [3.02, 10.37, 18.01], [1.64, 11.3, 18.42], [4.45, 10.3, 19.0], [4.45, 13.24, 19.54], [2.81, 7.97, 19.57], [4.34, 8.77, 19.82], [3.02, 14.07, 20.1], [1.64, 11.62, 20.12], [4.45, 11.62, 20.12], [0.22, 14.07, 20.14], [1.53, 8.77, 20.43], [5.61, 7.97, 20.67], [1.64, 13.24, 20.7], [1.65, 10.3, 21.23], [4.46, 11.29, 21.82], [0.24, 10.37, 22.24], [3.03, 10.39, 22.25], [5.3, 7.74, 22.35], [1.51, 13.31, 22.42], [4.34, 12.78, 22.73], [5.61, 13.94, 23.03], [0.04, 9.08, 23.39], [2.79, 12.97, 23.5], [2.8, 10.02, 23.95], [1.52, 8.89, 24.31], [4.38, 9.46, 24.47], [2.46, 11.62, 24.52], [0.21, 14.29, 24.74], [2.98, 14.17, 24.7], [1.66, 15.18, 25.25], [4.4, 14.14, 25.69], [4.5, 9.35, 26.18], [2.85, 11.87, 26.17], [4.36, 12.69, 26.71], [3.08, 10.22, 26.62], [4.54, 7.72, 26.78], [1.92, 12.95, 38.25], [0.52, 14.28, 38.11], [0.52, 11.76, 37.66], [1.92, 15.47, 37.36], [1.92, 13.37, 36.17], [0.52, 15.28, 35.83], [0.52, 12.06, 35.63], [1.92, 14.74, 34.47], [1.92, 11.54, 34.26], [0.52, 13.46, 33.86], [0.51, 11.43, 32.74], [1.95, 15.07, 32.43], [1.92, 12.48, 31.82], [0.53, 14.0, 31.56], [0.47, 10.91, 30.36], [1.88, 14.08, 29.97], [1.86, 12.13, 29.63], [0.62, 14.78, 28.69], [0.42, 12.74, 28.35], [2.21, 0.24, 27.66], [1.92, 7.78, 38.25], [0.52, 9.11, 38.11], [0.52, 6.6, 37.66], [1.92, 10.31, 37.36], [1.92, 8.21, 36.17], [0.52, 10.12, 35.83], [0.52, 6.9, 35.63], [1.92, 9.58, 34.47], [1.92, 6.38, 34.26], [0.52, 8.3, 33.86], [0.52, 6.28, 32.74], [1.92, 9.92, 32.41], [1.92, 7.33, 31.83], [0.51, 8.85, 31.54], [0.52, 5.75, 30.36], [1.85, 8.89, 29.97], [1.89, 6.99, 29.69], [0.48, 9.58, 28.71], [0.42, 7.5, 28.24], [1.98, 10.64, 28.12], [1.92, 2.62, 38.25], [0.52, 3.95, 38.11], [0.52, 1.44, 37.66], [1.92, 5.14, 37.36], [1.92, 3.04, 36.17], [0.52, 4.95, 35.83], [0.52, 1.73, 35.63], [1.92, 4.41, 34.47], [1.92, 1.21, 34.26], [0.52, 3.14, 33.86], [0.53, 1.09, 32.75], [1.92, 4.77, 32.44], [1.93, 2.16, 31.88], [0.51, 3.67, 31.61], [0.57, 0.54, 30.46], [1.89, 3.78, 30.09], [1.92, 1.82, 29.8], [0.51, 4.33, 28.77], [0.59, 2.37, 28.48], [1.86, 5.54, 28.11], [4.73, 12.95, 38.25], [3.33, 14.28, 38.11], [3.33, 11.76, 37.66], [4.73, 15.47, 37.36], [4.73, 13.37, 36.17], [3.32, 15.28, 35.83], [3.33, 12.06, 35.63], [4.73, 14.74, 34.47], [4.73, 11.54, 34.26], [3.33, 13.46, 33.86], [3.32, 11.44, 32.75], [4.73, 15.08, 32.43], [4.72, 12.48, 31.83], [3.34, 14.0, 31.53], [3.3, 10.9, 30.34], [4.81, 14.1, 30.02], [4.7, 12.17, 29.72], [3.35, 14.72, 28.87], [3.29, 12.81, 28.46], [4.8, 0.44, 28.26], [4.73, 7.78, 38.25], [3.33, 9.11, 38.11], [3.33, 6.6, 37.66], [4.73, 10.31, 37.36], [4.73, 8.21, 36.17], [3.32, 10.12, 35.83], [3.33, 6.9, 35.63], [4.73, 9.58, 34.47], [4.73, 6.38, 34.26], [3.33, 8.3, 33.86], [3.32, 6.28, 32.75], [4.71, 9.92, 32.41], [4.72, 7.33, 31.83], [3.31, 8.84, 31.53], [3.3, 5.74, 30.35], [4.78, 8.92, 29.99], [4.72, 6.98, 29.71], [3.35, 9.5, 28.88], [3.36, 7.54, 28.41], [4.66, 10.78, 27.97], [4.73, 2.62, 38.25], [3.33, 3.95, 38.11], [3.33, 1.44, 37.66], [4.73, 5.14, 37.36], [4.73, 3.04, 36.17], [3.32, 4.95, 35.83], [3.33, 1.73, 35.63], [4.73, 4.41, 34.47], [4.73, 1.21, 34.26], [3.33, 3.14, 33.86], [3.33, 1.09, 32.76], [4.72, 4.77, 32.43], [4.74, 2.16, 31.87], [3.33, 3.67, 31.59], [3.35, 0.53, 30.44], [4.75, 3.76, 30.05], [4.79, 1.83, 29.8], [3.27, 4.34, 28.85], [3.3, 2.39, 28.61], [4.66, 5.39, 28.09]], "relaxed_positions_A": [[2.78, 3.97, 7.14], [0.84, 6.24, 6.55], [1.52, 1.29, 6.74], [0.68, 0.01, 7.25], [1.84, 5.33, 7.44], [1.75, 2.57, 7.75], [4.16, 3.57, 8.4], [0.14, 2.8, 8.64], [3.02, 2.41, 8.94], [5.45, 0.0, 8.79], [1.54, 5.55, 9.11], [4.27, 5.07, 9.31], [5.6, 6.18, 9.57], [5.58, 1.43, 9.83], [2.8, 5.23, 10.23], [2.79, 2.24, 10.59], [1.44, 1.18, 10.81], [4.35, 1.65, 11.09], [2.49, 3.85, 11.2], [0.18, 6.54, 11.25], [2.99, 6.52, 11.35], [1.59, 7.45, 11.71], [4.45, 6.43, 12.29], [4.45, 1.63, 12.84], [2.81, 4.09, 12.87], [4.34, 4.9, 13.11], [3.02, 2.45, 13.39], [1.64, 7.74, 13.42], [4.45, 7.74, 13.42], [0.22, 2.45, 13.44], [1.53, 4.9, 13.72], [5.61, 4.09, 13.97], [1.64, 1.63, 13.99], [1.64, 6.43, 14.54], [4.45, 7.43, 15.12], [0.22, 6.5, 15.53], [3.02, 6.54, 15.55], [5.3, 3.87, 15.65], [1.53, 1.69, 15.73], [4.34, 1.16, 16.03], [5.61, 2.3, 16.3], [5.61, 5.22, 16.69], [2.81, 1.35, 16.85], [2.81, 6.17, 17.24], [1.53, 5.03, 17.51], [4.34, 5.56, 17.81], [2.49, 7.74, 17.89], [0.22, 2.66, 17.99], [3.02, 2.63, 18.01], [1.64, 3.56, 18.42], [4.45, 2.56, 19.0], [4.45, 5.5, 19.54], [2.81, 0.22, 19.57], [4.34, 1.03, 19.82], [3.02, 6.32, 20.1], [1.64, 3.87, 20.12], [4.45, 3.87, 20.12], [0.22, 6.32, 20.14], [1.53, 1.03, 20.43], [5.61, 0.22, 20.67], [1.64, 5.5, 20.7], [1.65, 2.56, 21.24], [4.45, 3.56, 21.83], [0.23, 2.64, 22.23], [3.03, 2.67, 22.26], [5.3, 0.02, 22.38], [1.52, 5.56, 22.42], [4.32, 5.03, 22.75], [-0.0, 6.17, 23.0], [0.03, 1.37, 23.4], [2.78, 5.24, 23.56], [2.79, 2.33, 23.95], [1.56, 1.14, 24.23], [4.39, 1.85, 24.51], [2.4, 3.9, 24.59], [0.22, 6.51, 24.68], [3.0, 6.56, 24.66], [1.6, 7.38, 25.29], [4.42, 6.41, 25.63], [4.36, 1.71, 26.24], [2.64, 4.1, 26.3], [4.24, 4.9, 26.44], [2.84, 2.4, 26.77], [4.01, 0.04, 26.61], [2.78, 11.72, 7.14], [0.84, 13.99, 6.55], [1.52, 9.03, 6.74], [0.68, 7.75, 7.25], [1.84, 13.07, 7.44], [1.75, 10.31, 7.75], [4.16, 11.32, 8.4], [0.14, 10.54, 8.64], [3.02, 10.15, 8.94], [5.45, 7.74, 8.79], [1.54, 13.3, 9.11], [4.27, 12.81, 9.31], [5.6, 13.92, 9.57], [5.58, 9.18, 9.83], [2.8, 12.98, 10.23], [2.79, 9.98, 10.59], [1.44, 8.93, 10.81], [4.35, 9.4, 11.09], [2.49, 11.59, 11.2], [0.18, 14.29, 11.25], [2.99, 14.26, 11.35], [1.59, 15.2, 11.71], [4.45, 14.17, 12.29], [4.45, 9.37, 12.84], [2.81, 11.84, 12.87], [4.34, 12.64, 13.11], [3.02, 10.2, 13.39], [1.64, 15.49, 13.42], [4.45, 15.49, 13.42], [0.22, 10.2, 13.44], [1.53, 12.64, 13.72], [5.61, 11.84, 13.97], [1.64, 9.37, 13.99], [1.64, 14.17, 14.54], [4.45, 15.17, 15.12], [0.22, 14.24, 15.53], [3.02, 14.28, 15.55], [5.3, 11.62, 15.65], [1.53, 9.43, 15.73], [4.34, 8.9, 16.03], [5.61, 10.05, 16.3], [5.61, 12.97, 16.69], [2.81, 9.09, 16.85], [2.81, 13.92, 17.24], [1.53, 12.77, 17.51], [4.34, 13.3, 17.81], [2.49, 15.49, 17.89], [0.22, 10.41, 17.99], [3.02, 10.37, 18.01], [1.64, 11.3, 18.42], [4.45, 10.3, 19.0], [4.45, 13.24, 19.54], [2.81, 7.97, 19.57], [4.34, 8.77, 19.82], [3.02, 14.07, 20.1], [1.64, 11.62, 20.12], [4.45, 11.62, 20.12], [0.22, 14.07, 20.14], [1.53, 8.77, 20.43], [5.61, 7.97, 20.67], [1.64, 13.24, 20.7], [1.65, 10.3, 21.24], [4.46, 11.3, 21.83], [0.24, 10.37, 22.24], [3.03, 10.39, 22.26], [5.32, 7.75, 22.36], [1.51, 13.31, 22.42], [4.34, 12.78, 22.73], [5.61, 13.94, 23.04], [0.04, 9.08, 23.4], [2.79, 12.97, 23.51], [2.8, 10.03, 23.96], [1.52, 8.9, 24.32], [4.36, 9.45, 24.48], [2.47, 11.63, 24.55], [0.21, 14.28, 24.75], [2.99, 14.19, 24.69], [1.66, 15.19, 25.27], [4.4, 14.14, 25.7], [4.49, 9.34, 26.19], [2.82, 11.88, 26.21], [4.35, 12.7, 26.72], [3.08, 10.24, 26.67], [4.52, 7.71, 26.78], [1.93, 12.92, 38.26], [0.52, 14.25, 38.12], [0.52, 11.74, 37.67], [1.93, 15.45, 37.38], [1.93, 13.34, 36.18], [0.52, 15.26, 35.84], [0.52, 12.04, 35.65], [1.93, 14.72, 34.48], [1.93, 11.52, 34.28], [0.52, 13.44, 33.88], [0.52, 11.42, 32.75], [1.94, 15.05, 32.44], [1.93, 12.47, 31.83], [0.54, 13.97, 31.58], [0.5, 10.89, 30.38], [1.9, 14.08, 29.99], [1.88, 12.14, 29.68], [0.64, 14.75, 28.69], [0.43, 12.73, 28.38], [2.23, 0.2, 27.69], [1.93, 7.76, 38.26], [0.52, 9.09, 38.12], [0.52, 6.57, 37.67], [1.93, 10.28, 37.38], [1.93, 8.18, 36.18], [0.52, 10.09, 35.84], [0.52, 6.87, 35.65], [1.93, 9.55, 34.48], [1.93, 6.35, 34.28], [0.52, 8.28, 33.88], [0.52, 6.27, 32.76], [1.93, 9.9, 32.42], [1.93, 7.3, 31.83], [0.52, 8.82, 31.55], [0.54, 5.74, 30.38], [1.86, 8.87, 29.98], [1.91, 6.98, 29.67], [0.49, 9.59, 28.71], [0.42, 7.52, 28.25], [1.99, 10.68, 28.16], [1.93, 2.6, 38.26], [0.52, 3.93, 38.12], [0.52, 1.41, 37.67], [1.93, 5.12, 37.38], [1.93, 3.02, 36.18], [0.52, 4.93, 35.84], [0.52, 1.71, 35.65], [1.93, 4.39, 34.48], [1.93, 1.19, 34.28], [0.52, 3.12, 33.88], [0.53, 1.08, 32.78], [1.93, 4.75, 32.45], [1.93, 2.15, 31.91], [0.51, 3.66, 31.61], [0.57, 0.52, 30.5], [1.89, 3.74, 30.1], [1.94, 1.79, 29.86], [0.5, 4.31, 28.78], [0.57, 2.3, 28.48], [1.85, 5.51, 28.18], [4.73, 12.92, 38.26], [3.33, 14.25, 38.12], [3.33, 11.74, 37.67], [4.73, 15.45, 37.38], [4.73, 13.34, 36.18], [3.33, 15.26, 35.84], [3.33, 12.04, 35.65], [4.73, 14.72, 34.48], [4.73, 11.52, 34.28], [3.33, 13.44, 33.88], [3.33, 11.41, 32.77], [4.74, 15.06, 32.44], [4.72, 12.46, 31.83], [3.34, 13.98, 31.56], [3.3, 10.88, 30.37], [4.79, 14.09, 30.05], [4.7, 12.17, 29.75], [3.38, 14.75, 28.9], [3.33, 12.81, 28.46], [4.87, 0.42, 28.23], [4.73, 7.76, 38.26], [3.33, 9.09, 38.12], [3.33, 6.57, 37.67], [4.73, 10.28, 37.38], [4.73, 8.18, 36.18], [3.33, 10.09, 35.84], [3.33, 6.87, 35.65], [4.73, 9.55, 34.48], [4.73, 6.35, 34.28], [3.33, 8.28, 33.88], [3.33, 6.26, 32.76], [4.72, 9.89, 32.43], [4.72, 7.3, 31.83], [3.32, 8.83, 31.54], [3.3, 5.72, 30.37], [4.79, 8.91, 30.0], [4.73, 6.97, 29.73], [3.35, 9.51, 28.9], [3.41, 7.57, 28.45], [4.69, 10.76, 28.01], [4.73, 2.6, 38.26], [3.33, 3.93, 38.12], [3.33, 1.41, 37.67], [4.73, 5.12, 37.38], [4.73, 3.02, 36.18], [3.33, 4.93, 35.84], [3.33, 1.71, 35.65], [4.73, 4.39, 34.48], [4.73, 1.19, 34.28], [3.33, 3.12, 33.88], [3.34, 1.08, 32.78], [4.72, 4.75, 32.44], [4.74, 2.15, 31.89], [3.33, 3.66, 31.6], [3.35, 0.51, 30.5], [4.74, 3.73, 30.05], [4.78, 1.79, 29.81], [3.26, 4.35, 28.87], [3.28, 2.37, 28.63], [4.67, 5.41, 28.15]], "largest_force_eV_per_A": 0.068}, "notes_on_the_results": {"warnings": ["Si₃N₄'s bare levels, and so the dipole, are those of its partly filled plane, and may be far from a real surface's. So may the line-up, where the crystals hardly bond.", "Alone, the slab of Si₃N₄ has rearranged, moving an atom of N by 1.2 Å. Its bare levels are that slab's, and the work is measured against it."]}, "run_times": ["structure search with the learned potential PET-MAD and D3 (288 atoms): 1,427 s on 16 vCPUs (AMD EPYC).", "r²SCAN+rVV10 potentials and edges of a bulk crystal in our DFT code (28 atoms): 8 s on 16 vCPUs (AMD EPYC).", "HSE06 band edges of a bulk crystal in our DFT code (28 atoms): 12 s on 16 vCPUs (AMD EPYC).", "r²SCAN+rVV10 relaxation of a slab in our DFT code, 8 runs (120 to 288 atoms): 115 to 3,687 s each on 16 vCPUs (AMD EPYC, Intel Xeon).", "r²SCAN+rVV10 single point of a slab in our DFT code, 7 runs (120 to 288 atoms): 103 to 833 s each on 16 vCPUs (AMD EPYC, Intel Xeon)."]}